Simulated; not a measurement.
{"formula": "PdSiTe3", "space_group": "C2/m", "property": "infrared spectrum", "method": {"name": "r²SCAN+rVV10, from the harmonic vibrations at Γ and the Born charges, with the response to a field in r²SCAN", "program": "dft", "known_error": "In our tests of r²SCAN on 200 measured infrared and Raman lines of 41 crystals, half of the frequencies were within 1.6% and nine in ten within 7%, soft ones worst, but no intensity was compared with a measurement."}, "notes": ["By symmetry, the optical modes are 10Ag + 5Bg, seen in Raman spectra alone; and 4Au + 8Bu, seen in infrared spectra alone.", "Only a few kinds of bond are examined in naming a mode's motion, so it may also stretch others.", "The lines are at their harmonic, transverse frequencies. Stability away from Γ wasn't calculated. Intensities are areas, averaged over directions and for a mole of the formula as it's written. A relative one has the largest as 100, and is null where symmetry forbids the line. Brackets give the direction of the field that is absorbed. Only the main shares of the kinetic energy are given.", "The values leave out spin–orbit coupling.", "The remaining notes are on the crystal's structure and ground state.", "Without spin–orbit coupling, a narrow gap in r²SCAN+rVV10 of a compound of Sb, Te, Hg or Tl can be too wide as well as too narrow."], "caution": "Some of these results are doubtful; see the notes after them.", "structure": {"cell": {"a": 15.757, "b": 3.89, "c": 10.029, "beta": 104.39}, "sites": [["Pd", "4i", 0.1143, 0, 0.4699], ["Si", "4i", 0.4118, 0, 0.1977], ["Te", "4i", 0.131, 0, 0.9677], ["Te", "4i", 0.3143, 0, 0.3628], ["Te", "4i", 0.424, 0, 0.7095]], "relaxed_in": "r²SCAN+rVV10", "starting_structure": "a guess, made by putting other elements into a structure that a learned potential had relaxed, and scaling its cell"}, "values": {"infrared_active_lines": 12, "strongest_line_cm-1": 301, "its_intensity_km_per_mol": 216, "total_intensity_km_per_mol": 494, "highest_polar_longitudinal_frequency_cm-1": 389, "lines": [{"frequency_cm-1": 26, "symmetry": "Ag", "relative_intensity": null, "raman_active": true, "kinetic_energy": "Te 81%, Pd 17%"}, {"frequency_cm-1": 33, "symmetry": "Bg", "relative_intensity": null, "raman_active": true, "kinetic_energy": "Te 68%, Pd 32%"}, {"frequency_cm-1": 35, "symmetry": "Ag", "relative_intensity": null, "raman_active": true, "kinetic_energy": "Te 83%"}, {"frequency_cm-1": 44, "symmetry": "Ag", "relative_intensity": null, "raman_active": true, "kinetic_energy": "Pd 50%, Te 46%"}, {"frequency_cm-1": 53, "symmetry": "Bu (⊥ b)", "relative_intensity": 0, "raman_active": false, "kinetic_energy": "Te 87%"}, {"frequency_cm-1": 61, "symmetry": "Au (∥ b)", "relative_intensity": 0, "raman_active": false, "kinetic_energy": "Te 77%"}, {"frequency_cm-1": 62, "symmetry": "Bg", "relative_intensity": null, "raman_active": true, "kinetic_energy": "Te 84%, Si 16%"}, {"frequency_cm-1": 73, "symmetry": "Ag", "relative_intensity": null, "raman_active": true, "kinetic_energy": "Te 87%"}, {"frequency_cm-1": 79, "symmetry": "Bu (⊥ b)", "relative_intensity": 1, "raman_active": false, "kinetic_energy": "Te 83%"}, {"frequency_cm-1": 85, "symmetry": "Ag", "relative_intensity": null, "raman_active": true, "kinetic_energy": "Te 72%, Pd 22%"}, {"frequency_cm-1": 89, "symmetry": "Bu (⊥ b)", "relative_intensity": 1, "raman_active": false, "kinetic_energy": "Pd 55%, Te 40%"}, {"frequency_cm-1": 128, "symmetry": "Au (∥ b)", "relative_intensity": 0, "raman_active": false, "kinetic_energy": "Te 100%", "motion": "stretches Pd–Te"}, {"frequency_cm-1": 130, "symmetry": "Bg", "relative_intensity": null, "raman_active": true, "kinetic_energy": "Te 100%"}, {"frequency_cm-1": 137, "symmetry": "Bu (⊥ b)", "relative_intensity": 0, "raman_active": false, "kinetic_energy": "Te 92%"}, {"frequency_cm-1": 147, "symmetry": "Ag", "relative_intensity": null, "raman_active": true, "kinetic_energy": "Te 79%, Pd 21%"}, {"frequency_cm-1": 153, "symmetry": "Bu (⊥ b)", "relative_intensity": 0, "raman_active": false, "kinetic_energy": "Te 92%"}, {"frequency_cm-1": 164, "symmetry": "Ag", "relative_intensity": null, "raman_active": true, "kinetic_energy": "Te 99%"}, {"frequency_cm-1": 195, "symmetry": "Ag", "relative_intensity": null, "raman_active": true, "kinetic_energy": "Pd 69%, Te 31%", "motion": "stretches Pd–Te"}, {"frequency_cm-1": 198, "symmetry": "Bu (⊥ b)", "relative_intensity": 0, "raman_active": false, "kinetic_energy": "Pd 64%, Te 35%", "motion": "stretches Pd–Te"}, {"frequency_cm-1": 210, "symmetry": "Bg", "relative_intensity": null, "raman_active": true, "kinetic_energy": "Pd 67%, Te 33%", "motion": "stretches Pd–Te"}, {"frequency_cm-1": 211, "symmetry": "Au (∥ b)", "relative_intensity": 7, "raman_active": false, "kinetic_energy": "Pd 67%, Te 33%", "motion": "stretches Pd–Te"}, {"frequency_cm-1": 301, "symmetry": "Au (∥ b)", "relative_intensity": 100, "raman_active": false, "kinetic_energy": "Si 84%, Te 16%", "motion": "stretches Si–Te"}, {"frequency_cm-1": 303, "symmetry": "Bg", "relative_intensity": null, "raman_active": true, "kinetic_energy": "Si 84%, Te 16%", "motion": "stretches Si–Te"}, {"frequency_cm-1": 358, "symmetry": "Ag", "relative_intensity": null, "raman_active": true, "kinetic_energy": "Si 88%", "motion": "stretches Si–Te"}, {"frequency_cm-1": 376, "symmetry": "Bu (⊥ b)", "relative_intensity": 80, "raman_active": false, "kinetic_energy": "Si 89%", "motion": "stretches Si–Te"}, {"frequency_cm-1": 385, "symmetry": "Bu (⊥ b)", "relative_intensity": 37, "raman_active": false, "kinetic_energy": "Si 89%", "motion": "stretches Si–Te"}, {"frequency_cm-1": 388, "symmetry": "Ag", "relative_intensity": null, "raman_active": true, "kinetic_energy": "Si 89%", "motion": "stretches Si–Te"}]}, "ground_state": {"method": "r²SCAN+rVV10", "program": "dft", "energy_above_hull_meV_per_atom": 75, "magnetic_order": "none"}, "notes_on_the_results": {"notes": ["The second strongest line, at 376 cm⁻¹, is 80% as strong as the strongest, so a small error could make them change places.", "The Born charges, as means over directions and each element's atoms, are 0.25 for Pd, 1.95 for Si and −0.73 for Te. A line's dipole needn't follow from the mean Born charges, since their principal values run from −0.36 to 1.25 for Pd, from 1.48 to 2.20 for Si and from −2.47 to 0.07 for Te.", "The remaining notes are on the crystal's structure and ground state.", "The crystal's relaxation moved far from the starting structure."]}, "run_times": {"this_property": ["r²SCAN+rVV10 finite-difference Γ-point phonons with their ground state (10 atoms, 96 k-points): 2.7 min on 16 vCPUs (Intel Xeon).", "r²SCAN DFPT permittivity and Born charges with their ground state (10 atoms, 96 k-points, further k-points of its own for the field's response): 1.9 min on 16 vCPUs (Intel Xeon).", "Together these used 74 vCPU-minutes."]}}